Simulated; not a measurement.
{"series": "Slip in C49 ZrSi2", "what_changes": "the fault or slip", "about": "These values are gathered from the members' own records, and the series may have further members that aren't given here. A pair of members is compared in the methods that have both. The methods disagree on it if two put it in opposite orders, each by more than any stated margin, and it's otherwise too close to tell if one is within that margin. Signs are counted likewise. A percentage is null where the mean size is within the margin. Agreement between methods doesn't show that they're right.", "quantities": [{"quantity": "the highest energy on the straight path, in mJ/m²", "methods_and_checks": ["r²SCAN relaxed a member in the DFT code, with plane waves and PAW, and any other functional is a single point on that structure, scaled to its own volume but for HSE06 and TASK. The energy of slip hasn't been checked against measurements."], "members": [{"member": "slip by [0 0 1] on (0 1 0)", "r2SCAN": 2121.0, "PBEsol": 2388.0, "RPBE": 1973.0, "LDA": 2451.0}, {"member": "slip by [1 0 -1] on (0 1 0)", "r2SCAN": 1709.0, "PBEsol": 1715.0, "RPBE": 1511.0, "LDA": 1756.0}, {"member": "slip by [1 0 0] on (0 0 1)", "r2SCAN": 1941.0, "PBEsol": 2057.0, "RPBE": 1785.0, "LDA": 2105.0}, {"member": "slip by [1 0 0] on (0 1 0)", "note": "r²SCAN gave atoms moments of up to 0.18 μB, though the host isn't a magnet. It tends to overstate metals' magnetism.", "r2SCAN": 2224.0, "PBEsol": 2329.0, "RPBE": 2026.0, "LDA": 2434.0}], "agreement": {"margin": 5.0, "all methods": {"on_each_member's_sign": {"agree": 4, "disagree": 0}, "on_each_pair's_order": {"agree": 5, "disagree": 1}}, "PBEsol against r2SCAN": {"on_each_member's_sign": {"agree": 4, "disagree": 0}, "on_each_pair's_order": {"agree": 5, "disagree": 1}, "mean_difference": 124.0, "mean_absolute_difference_as_percent_of_the_mean_size": 6.2, "mean_absolute_difference_in_changes_between_members_as_percent_of_their_mean_size": 46.0}, "RPBE against r2SCAN": {"on_each_member's_sign": {"agree": 4, "disagree": 0}, "on_each_pair's_order": {"agree": 6, "disagree": 0}, "mean_difference": -175.0, "mean_absolute_difference_as_percent_of_the_mean_size": 8.8, "mean_absolute_difference_in_changes_between_members_as_percent_of_their_mean_size": 11.1}, "LDA against r2SCAN": {"on_each_member's_sign": {"agree": 4, "disagree": 0}, "on_each_pair's_order": {"agree": 5, "disagree": 1}, "mean_difference": 188.0, "mean_absolute_difference_as_percent_of_the_mean_size": 9.4, "mean_absolute_difference_in_changes_between_members_as_percent_of_their_mean_size": 51.9}}}]}